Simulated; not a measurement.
{"series": "Reactions of ZrF4 in the gas: abstraction at Zr–F", "what_changes": "the other molecule", "about": "These values are gathered from the members' own records, and the series may have further members that aren't given here. A pair of members is compared in the methods that have both. The methods disagree on it if two put it in opposite orders, each by more than any stated margin, and it's otherwise too close to tell if one is within that margin. Signs are counted likewise. A percentage is null where the mean size is within the margin. Agreement between methods doesn't show that they're right.", "quantities": [{"quantity": "the reaction's enthalpy at 298 K, in kJ/mol", "methods_and_checks": ["Single points in def2-TZVPD in PySCF, on ωB97X-D3(BJ) structures (or in a few cases ωB97X-V's) that the learned potential OrbMol-v2 proposed, with harmonic thermal terms. Each is one reaction of free molecules in the gas, which was listed by rule, and the pair may react faster in another way. Against measurements on small molecules, ωB97M-V missed three of our five marks. Its reaction enthalpies are off by 7 kJ/mol on average (8%) in 27 cases with no transition metal, which passed, and by 20 (24%) in 14 with one, which missed. Its 16 rates of abstraction are off threefold on average, which passed. Its 12 other rates are off twentyfold, and their changes between like cases by 106%, which missed. The worst are its only two of transition metals: Ti(NMe2)4 with NH3 is ten million times too slow, for no known reason, and Fe(CO)4 with H2, which changes spin, 20,000 times too fast. Its 20 activation energies are off by 7 kJ/mol (42%), which missed. In that order CCSD(T), which lacks that Ti case, is off by 6%, 16%, elevenfold, eightfold and 21%. Four more cases have no calculated rate. Nearly all the rates are of silanes and germanes, and none is of Mo, W, Ru, Rh or Ir, nor of an exchange between centres, a silylation, an addition to an oxo or a transfer of O."], "members": [{"member": "ZrF4 + CH3 → ZrF3 + CH3F", "ωB97M-V": 183.6, "PW6B95-D3(BJ)": 178.4, "PBE0-D3(BJ)": 181.8, "r²SCAN-D4": 206.3}, {"member": "ZrF4 + GeH3 → ZrF3 + GeH3F", "ωB97M-V": 120.1, "PW6B95-D3(BJ)": 116.5, "PBE0-D3(BJ)": 120.6, "r²SCAN-D4": 130.1}, {"member": "ZrF4 + H → ZrF3 + HF", "ωB97M-V": 86.6, "PW6B95-D3(BJ)": 85.1, "PBE0-D3(BJ)": 86.0, "r²SCAN-D4": 96.1}, {"member": "ZrF4 + SiCl3 → ZrF3 + SiCl3F", "ωB97M-V": 0.2, "PW6B95-D3(BJ)": 12.5, "PBE0-D3(BJ)": 17.3, "r²SCAN-D4": 22.9}, {"member": "ZrF4 + SiH3 → ZrF3 + SiH3F", "ωB97M-V": 17.9, "PW6B95-D3(BJ)": 22.3, "PBE0-D3(BJ)": 31.3, "r²SCAN-D4": 40.0}], "agreement": {"margin": 4.0, "all methods": {"on_each_member's_sign": {"agree": 4, "disagree": 0, "too_close_to_tell": 1}, "on_each_pair's_order": {"agree": 10, "disagree": 0}}, "PW6B95-D3(BJ) against ωB97M-V": {"on_each_member's_sign": {"agree": 4, "disagree": 0, "too_close_to_tell": 1}, "on_each_pair's_order": {"agree": 10, "disagree": 0}, "mean_difference": 1.28, "mean_absolute_difference_as_percent_of_the_mean_size": 6.6, "mean_absolute_difference_in_changes_between_members_as_percent_of_their_mean_size": 9.2}, "PBE0-D3(BJ) against ωB97M-V": {"on_each_member's_sign": {"agree": 4, "disagree": 0, "too_close_to_tell": 1}, "on_each_pair's_order": {"agree": 10, "disagree": 0}, "mean_difference": 5.72, "mean_absolute_difference_as_percent_of_the_mean_size": 8.2, "mean_absolute_difference_in_changes_between_members_as_percent_of_their_mean_size": 11.0}, "r²SCAN-D4 against ωB97M-V": {"on_each_member's_sign": {"agree": 4, "disagree": 0, "too_close_to_tell": 1}, "on_each_pair's_order": {"agree": 10, "disagree": 0}, "mean_difference": 17.4, "mean_absolute_difference_as_percent_of_the_mean_size": 21.3, "mean_absolute_difference_in_changes_between_members_as_percent_of_their_mean_size": 8.3}}}, {"quantity": "the enthalpy of the fastest path's highest saddle over the free reactants at 298 K, in kJ/mol", "methods_and_checks": ["Single points in def2-TZVPD in PySCF, on ωB97X-D3(BJ) structures (or in a few cases ωB97X-V's) that the learned potential OrbMol-v2 proposed, with harmonic thermal terms. Each is one reaction of free molecules in the gas, which was listed by rule, and the pair may react faster in another way. Against measurements on small molecules, ωB97M-V missed three of our five marks. Its reaction enthalpies are off by 7 kJ/mol on average (8%) in 27 cases with no transition metal, which passed, and by 20 (24%) in 14 with one, which missed. Its 16 rates of abstraction are off threefold on average, which passed. Its 12 other rates are off twentyfold, and their changes between like cases by 106%, which missed. The worst are its only two of transition metals: Ti(NMe2)4 with NH3 is ten million times too slow, for no known reason, and Fe(CO)4 with H2, which changes spin, 20,000 times too fast. Its 20 activation energies are off by 7 kJ/mol (42%), which missed. In that order CCSD(T), which lacks that Ti case, is off by 6%, 16%, elevenfold, eightfold and 21%. Four more cases have no calculated rate. Nearly all the rates are of silanes and germanes, and none is of Mo, W, Ru, Rh or Ir, nor of an exchange between centres, a silylation, an addition to an oxo or a transfer of O."], "members": [{"member": "ZrF4 + CH3 → ZrF3 + CH3F", "ωB97M-V": 201.2, "PW6B95-D3(BJ)": 179.2, "PBE0-D3(BJ)": 184.6, "r²SCAN-D4": 180.1}, {"member": "ZrF4 + GeH3 → ZrF3 + GeH3F", "ωB97M-V": 82.8, "PW6B95-D3(BJ)": 75.1, "PBE0-D3(BJ)": 77.8, "r²SCAN-D4": 78.9}, {"member": "ZrF4 + H → ZrF3 + HF", "ωB97M-V": 90.9, "PW6B95-D3(BJ)": 87.8, "PBE0-D3(BJ)": 81.9, "r²SCAN-D4": 71.4}, {"member": "ZrF4 + SiCl3 → ZrF3 + SiCl3F", "ωB97M-V": 13.7, "PW6B95-D3(BJ)": 15.0, "PBE0-D3(BJ)": 26.1, "r²SCAN-D4": 18.6}, {"member": "ZrF4 + SiH3 → ZrF3 + SiH3F", "ωB97M-V": 34.4, "PW6B95-D3(BJ)": 27.6, "PBE0-D3(BJ)": 30.4, "r²SCAN-D4": 28.9}], "agreement": {"margin": 4.0, "all methods": {"on_each_member's_sign": {"agree": 5, "disagree": 0}, "on_each_pair's_order": {"agree": 9, "disagree": 1}}, "PW6B95-D3(BJ) against ωB97M-V": {"on_each_member's_sign": {"agree": 5, "disagree": 0}, "on_each_pair's_order": {"agree": 10, "disagree": 0}, "mean_difference": -7.66, "mean_absolute_difference_as_percent_of_the_mean_size": 9.7, "mean_absolute_difference_in_changes_between_members_as_percent_of_their_mean_size": 11.9}, "PBE0-D3(BJ) against ωB97M-V": {"on_each_member's_sign": {"agree": 5, "disagree": 0}, "on_each_pair's_order": {"agree": 10, "disagree": 0}, "mean_difference": -4.44, "mean_absolute_difference_as_percent_of_the_mean_size": 11.1, "mean_absolute_difference_in_changes_between_members_as_percent_of_their_mean_size": 14.6}, "r²SCAN-D4 against ωB97M-V": {"on_each_member's_sign": {"agree": 5, "disagree": 0}, "on_each_pair's_order": {"agree": 9, "disagree": 1}, "mean_difference": -9.02, "mean_absolute_difference_as_percent_of_the_mean_size": 13.0, "mean_absolute_difference_in_changes_between_members_as_percent_of_their_mean_size": 15.7}}}]}